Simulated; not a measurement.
{"property": "local vibrational modes of a defect", "host": "rock-salt MgO", "formula": "MgO", "defect": "N on a site of O paired with N on a site of O", "symbol": "N_O–N_O", "charge": "+3", "space_group_of_the_host": "Fm-3m", "series": ["Local modes of N on a site of O paired with another defect, in rock-salt MgO", "Local modes of N_O–N_O in rock-salt MgO, by charge", "Local modes of N_O–N_O(+3) across hosts"], "method": "Every value is calculated by DFT, and not measured, in the plane-wave PAW program VASP 6.6.1, and is in the meta-GGA r²SCAN unless it's under another method's name. The cell has 78 sites, on the lattice of r²SCAN in our DFT code, with one mean-value k-point, a cutoff of 500 eV and the PAW files Mg, N_GW_new and O_GW_new. Its charge has a uniform background, and its forces no correction for that. Each run began with a rough one in PBEsol, from neutral atoms, whose mismatch in charge can set off a BRMIX warning there. The form and spin that it starts from were the lowest at this charge in HSE06, in a search of many sites, shapes and spins in our DFT code, on an earlier build, in which this charge is stable for some Fermi levels. That leaves out states whose carrier spreads into the host's bands. Such a search misses a lower form in about 4% of cases. r²SCAN relaxed that start, and moved each light atom (N#2 and N#1) by ±0.02 Å along three axes. The other force constants began as the perfect supercell's in r²SCAN, with guessed springs for new bonds. Those that a local mode needs were then calculated, by further moves along it, until at least 95% of it lay along calculated moves. That analysis is by our own code. To compare methods, the screened hybrid HSE06 and the GGAs PBEsol and RPBE were each set to relax the defect in that cell, and to move it there along the highest of those modes, up to three (only the highest of a degenerate set), allowing for a small change in their shape. All keep that one lattice. Each method's own would change its values. There is no dispersion term, spin–orbit coupling, temperature or zero-point expansion of the lattice.", "lab_check": "For modes of heavier atoms, r²SCAN passed a check against 45 measured lines in semiconductors, with none in an oxide. It found no mode for one. Its harmonic values of the rest were 2.0% off on average and 9% at worst, and its changes between defects in one host were 8% off, with the right sign in 269 of the 270 that were over 3%. HSE06 was about 2% off, and PBEsol and RPBE 3 to 4% too low. Over both H and heavier atoms, 45 isotope shifts were 4.6% off. Most of the measured lines were read in abstracts, reviews and tables, and no mode in a gap of the host's bands was among them.", "known_error": "In 95 defects in oxides, nitrides and other crystals with wide gaps, a cell of about twice this size changed local modes by 0.5% on average and 2.6% at most, but for one that relaxed otherwise. A 2×2×2 k-mesh changed those of about 120 defects by 0.2% on average and 3% at most. Harder PAW files at 950 eV changed 115 defects' modes by 0.5% on average and 7% at most. Moving every atom changed three defects' by at most 0.2%. A mode near a band's edge can count as local in one cell and not in another, and one can be missed if it's weakly localised, above all in a gap, or if it lies mostly on a displaced neighbour. Under 1,000 cm⁻¹ HSE06's values, which come from its forces, are now and then rough. ", "definitions": "A local mode here lies outside the perfect crystal's phonon bands (over 1% above their top, or in a gap and 2.5% clear of them), and has at least 30% of its kinetic energy on the light atoms and their neighbours. The defect's other atoms may have modes of their own, which are given apart, and only where they were calculated and lie over 2% above the bands. The point group is that of the atoms within about 3 Å of the defect, to 0.05 Å. Modes that it makes degenerate are given as one, at their mean, since the cell's shape and its k-points can split them, and can lower the point group too. Wavenumbers are harmonic unless they're called anharmonic, and are for each element's commonest isotope. Whether a mode shows in infrared absorption or Raman scattering isn't calculated. A light atom's force constants and own wavenumbers are with every other atom held, along its three principal axes, and aren't lines of a spectrum. Its quartiles are those of the wavenumbers among which its kinetic energy along that axis is shared once all atoms move. Inside the host's bands these are rough, since they rest mostly on the perfect crystal's force constants, and are no sharp lines. A small v is a vacancy.", "structure_in_r²SCAN": {"shape": "One N lies on a 6-fold site of O, with 1 N at 1.19 Å and 6 Mg at 2.15 to 2.52 Å. One N lies between the sites, with 1 N at 1.19 Å and 4 Mg at 1.96 to 2.52 Å. A 6-fold site of O is empty, 3.10 Å from the N and 1.91 Å from the N. Those two atoms are 1.19 Å apart.", "point_group": "C2v", "atoms_Å": {"N#1": "0.000 0.000 0.000", "N#2": "0.836 0.850 0.000", "Mg#3": "-0.202 2.514 0.000", "Mg#4": "2.498 -0.194 0.000", "Mg#5": "-2.145 0.086 0.000", "Mg#6": "0.062 -2.157 0.000", "Mg#7": "0.080 0.084 2.277", "Mg#8": "0.080 0.084 -2.277", "O#9": "4.360 0.121 0.000"}, "largest_force_left_eV/Å": 0.006}, "electrons_in_r²SCAN": {"net_spin_μB": 1, "moments_in_the_atoms'_spheres_μB": {"N#1": 0.34, "N#2": 0.32}, "least_gap_within_one_spin_at_the_k_point_eV": 1.42, "energies_of_other_net_spins_above_it_unrelaxed_eV": {"3 μB": 3.08}}, "top_of_the_host's_phonon_bands_in_r²SCAN": "703 cm⁻¹, from the force constants of a perfect cell of 160 sites. Those lack the long-range field of the longest longitudinal optical waves, which may lie higher, or in a gap. Without that field a gap among the optical bands can also close, and a mode in it then isn't listed.", "local_modes": [{"r²SCAN_wavenumber_cm⁻¹": 1836, "degeneracy": 1, "lies": "161% above the host's phonon bands", "motion": "It mainly stretches N#2–N#1.", "shares_of_its_kinetic_energy": {"N#1": 0.51, "N#2": 0.48}, "moves_for_a_longest_of_1": {"N#1": "-0.70 -0.71 0.00", "N#2": "0.68 0.69 0.00"}, "changes_of_bonds_with_those_moves": {"N#1–N#2": 1.97, "N#2–Mg#3": -0.23, "N#2–Mg#4": -0.21, "N#2–Mg#7": 0.43, "N#2–Mg#8": 0.43, "N#1–Mg#5": -0.68, "N#1–Mg#6": -0.69, "N#1–Mg#4": 0.65, "N#1–Mg#3": 0.66}, "direction_of_N#1's_move": "0° from a ⟨110⟩ direction", "isotopes_in_r²SCAN": [{"change": "¹⁵N in place of ¹⁴N at N#2 and N#1", "wavenumber_cm⁻¹": 1774, "shift_cm⁻¹": -62.0}], "by_method_cm⁻¹": {"r²SCAN": 1836, "HSE06": 1968, "PBEsol": 1777, "RPBE": 1747}, "methods'_range_as_%_of_their_mean": 12.0}, {"r²SCAN_wavenumber_cm⁻¹": 776, "degeneracy": 1, "lies": "10% above the host's phonon bands", "motion": "N#2 moves to and fro between Mg#3 and Mg#4, lengthening one distance as it shortens the other: an asymmetric stretch.", "shares_of_its_kinetic_energy": {"N#2": 0.42, "Mg#4": 0.2, "Mg#3": 0.2, "O#9": 0.06}, "moves_for_a_longest_of_1": {"N#1": "-0.04 0.05 0.00", "N#2": "-0.71 0.70 0.00", "Mg#3": "0.22 -0.48 0.00", "Mg#4": "0.50 -0.20 0.00", "O#9": "-0.36 -0.04 0.00"}, "changes_of_bonds_with_those_moves": {"N#2–Mg#3": -1.5, "N#2–Mg#4": 1.5, "N#1–Mg#4": 0.55, "N#1–Mg#3": -0.55}, "direction_of_N#2's_move": "0° from a ⟨110⟩ direction", "isotopes_in_r²SCAN": [{"change": "¹⁵N in place of ¹⁴N at N#2 and N#1", "wavenumber_cm⁻¹": 766, "shift_cm⁻¹": -10.4}], "by_method_cm⁻¹": {"r²SCAN": 776, "HSE06": 768, "PBEsol": 767, "RPBE": 787}, "methods'_range_as_%_of_their_mean": 2.6}], "light_atoms_in_r²SCAN": [{"atom": "N#2", "neighbours_Å": {"N#1": 1.192, "Mg#3": 1.962, "Mg#4": 1.963, "Mg#7": 2.518, "Mg#8": 2.518}, "principal_axes": [{"axis": "-0.70 -0.71 0.00", "force_constant_eV/Å²": 85.7, "own_wavenumber_cm⁻¹": 1290, "quartiles_cm⁻¹": [160, 480, 1840]}, {"axis": "-0.71 0.70 0.00", "force_constant_eV/Å²": 19.6, "own_wavenumber_cm⁻¹": 617, "quartiles_cm⁻¹": [350, 680, 780]}, {"axis": "0.00 0.00 1.00", "force_constant_eV/Å²": 6.12, "own_wavenumber_cm⁻¹": 345, "quartiles_cm⁻¹": [260, 330, 410]}]}, {"atom": "N#1", "neighbours_Å": {"N#2": 1.192, "Mg#5": 2.147, "Mg#6": 2.158, "Mg#8": 2.28, "Mg#7": 2.28, "Mg#4": 2.506, "Mg#3": 2.523}, "principal_axes": [{"axis": "-0.70 -0.71 0.00", "force_constant_eV/Å²": 90.7, "own_wavenumber_cm⁻¹": 1327, "quartiles_cm⁻¹": [160, 1840, 1840]}, {"axis": "0.00 0.00 1.00", "force_constant_eV/Å²": 8.61, "own_wavenumber_cm⁻¹": 409, "quartiles_cm⁻¹": [380, 410, 440]}, {"axis": "-0.71 0.70 0.00", "force_constant_eV/Å²": 5.45, "own_wavenumber_cm⁻¹": 325, "quartiles_cm⁻¹": [250, 310, 370]}]}], "bonds_by_method_Å": {"N#1–N#2": {"r²SCAN": 1.192, "HSE06": 1.178, "PBEsol": 1.202, "RPBE": 1.207}}, "host_crystal": {"primitive_cell_Å": ["2.1019 -2.1019 0.0000", "-2.1019 0.0000 -2.1019", "2.1019 2.1019 0.0000"], "supercell_matrices": {"78 sites": [[-1, 3, 1], [1, 3, 4], [4, 3, 2]]}}, "run_times": ["r²SCAN relaxation, force constants and local modes, in VASP, in the small cell (78 atoms): 3,034 s on 16 vCPUs (AMD EPYC).", "HSE06 relaxation and displacements, in VASP, in the small cell (78 atoms): 1,738 s on 32 vCPUs (AMD EPYC).", "PBEsol relaxation and displacements, in VASP, in the small cell (78 atoms): 403 s on 16 vCPUs (AMD EPYC).", "RPBE relaxation and displacements, in VASP, in the small cell (78 atoms): 421 s on 16 vCPUs (AMD EPYC).", "r²SCAN single point at another spin, in VASP, in the small cell (78 atoms): 124 s on 16 vCPUs (AMD EPYC)."]}